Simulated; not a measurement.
{"formula": "Ba4LaPt3O12", "space_group": "C2/m", "property": "band gap", "method": {"name": "HSE06, without phonons or spin–orbit coupling", "program": "dft", "known_error": "In our tests HSE06 and r²SCAN disagreed on which magnets are half-metals, as on Co₂MnSi and Co₂FeSi, and we have no test of one spin's gap against measurement."}, "notes": ["HSE06 exaggerates a metal's splitting of the spins, and can make a half-metal of one that really has no such gap, or no moments.", "The calculation keeps the crystal's symmetry, so it could miss a gap that needs orbitals or charges to order, or atoms to pair.", "Spin–orbit coupling, which is left out, can open a gap in a partly filled 4d or 5d shell.", "The remaining notes are on the crystal's structure and ground state.", "Without a U, r²SCAN can turn an insulating oxide or halide with moments into a metal.", "r²SCAN can give a metal moments that are too large, or that the real one lacks, and can choose the wrong order."], "caution": "The crystal's structure or ground state is in some doubt; see the notes after the results.", "values": {"band_gap_eV": 0.0, "gap_of_one_spin_eV": 3.84, "sizes_of_the_largest_moments_within_atomic_spheres_μB": {"Pt": 0.14}}, "structure": {"cell": {"a": 10.289, "b": 5.899, "c": 11.333, "beta": 113.87}, "sites": [["Ba", "4i", 0.1325, 0, 0.3771], ["Ba", "4i", 0.2673, 0, 0.8532], ["La", "2a", 0, 0, 0], ["Pt", "2d", 0, 0.5, 0.5], ["Pt", "4i", 0.4392, 0, 0.2399], ["O", "4i", 0.2497, 0, 0.0961], ["O", "4i", 0.3737, 0, 0.598], ["O", "8j", 0.0026, 0.2626, 0.1536], ["O", "8j", 0.1094, 0.2786, 0.6439]], "relaxed_in": "r²SCAN", "starting_structure": "a guess, made by putting other elements into another crystal's structure, and relaxing or resizing it with learned potentials"}, "ground_state": {"method": "r²SCAN", "program": "dft", "energy_above_hull_meV_per_atom": 6, "band_gap_eV": 0.0, "band_gap_with_spin_orbit_eV": 0.0, "magnetic_order": "ferromagnetic"}, "notes_on_the_results": {"notes": ["It is a half-metal in HSE06: the majority spin has a gap of 3.84 eV, with the Fermi level about 0.4 eV above the gap's lower edge.", "In r²SCAN it isn't a half-metal.", "The remaining notes are on the crystal's structure and ground state.", "The ground state's Fermi level lies about 0.2 eV below a gap of about 2.3 eV, with 1 hole between them for every 20 atoms. A functional without exact exchange, or a high symmetry, can spread out a carrier that the real crystal traps."]}, "run_times": {"this_property": ["HSE06 single point with band energies (20 atoms, 64 k-points, bands at 11 k-points, spin-polarised): 13 min on 16 vCPUs (AMD EPYC).", "PBEsol+U single point (20 atoms, 15 k-points, spin-polarised): 8 s on 4 vCPUs (AMD EPYC).", "HSE06 single point (20 atoms, 64 k-points, spin-polarised): 6.1 min on 16 vCPUs (AMD EPYC).", "Together these used 5.2 vCPU-hours."]}}